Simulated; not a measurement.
{"material": "P4/nmm LaOCl(001) on I4₁/amd YPO₄(110)", "family": "junctions of semiconductors and insulators", "design": {"substrate": "YPO4", "film": "LaOCl", "fit": 1}, "method": "One abrupt interface between two stoichiometric slabs in vacuum, at 0 K, with the film strained to the substrate. Indices are on the axes of each space group's standard setting. Each crystal was relaxed beforehand in r²SCAN+rVV10 in VASP. The learned potential PET-MAD ranked its faces and endings, and with D3 chose the arrangement, and but for magnetic metals and some other magnets set the film's thinning and inner displacements and each slab's far face, which DFT holds as they are. r²SCAN+rVV10 in our DFT code (PAW, 480 eV, dipole correction) relaxed up to 6 Å on each side of the interface, and the same atoms of each slab alone, for up to three pairs of endings. The values are those of the pair with the highest work of separation less the cost of its two cuts, which is the potential's less what the bare slabs gain in DFT. Band edges are those of the unstrained bulk crystals in HSE06, plus any spin–orbit shift from r²SCAN in VASP, lined up by the atoms' potentials in each slab's middle, and followed to the interface along any field there.", "check_against_measurements": {"summary": "The valence offsets were compared with published measurements on 103 pairs, whatever face was measured, and the conduction offsets on 40, many of them derived from measured gaps. They were 0.91 and 0.93 eV off (root mean square). Half of the valence offsets were within 0.38 eV, but 19 missed by over 1 eV, and the worst by 3.9 eV. Sorted afterwards, those with a face that is said to be made neutral by a partly filled plane, or with a warning of a field, did no better than predicting no change, and those with a gap of over 6 eV were about 1.2 eV off. The work and the dipole are unchecked. About a fifth of the library was added after this comparison: most of its magnets, ordered alloys and semimetals, every crystal of over 24 atoms, and those with Pr, Nd or a noble gas.", "properties": {"valence offset": {"bar": "missed, with a mean error in a change of 0.92 eV, against a bar of 0.35 and 1.76 for predicting no change", "least_change_taken_as_resolved": "0.95 eV"}, "conduction offset": {"bar": "missed, with a mean error in a change of 0.70 eV, against a bar of 0.35 and 1.42 for predicting no change", "least_change_taken_as_resolved": "0.95 eV"}}}, "warnings": ["Nothing tests how far the two crystals would react in time, or whether this interface could be grown. Other faces, endings or oxygen contents can give very different values."], "substrate": {"formula": "YPO4", "space_group": "I4_1/amd", "lattice_lengths_A": [6.861, 6.861, 6.022], "face": "(110)", "cells_in_the_ending": 1, "outer_planes_before_relaxing": "O₂, YP at 0.9 Å, O₂ at 1.7 Å, O₂ at 2.4 Å", "on_the_relaxed_bare_face": "each element's outermost atom lies at a depth of 0.0 Å for O, 0.8 Å for P and 1.0 Å for Y", "hse06_gap_eV": 7.87, "r2scan_rvv10_gap_without_spin_orbit_coupling_eV": 6.61, "spin_orbit_coupling_included": true, "bare_ionisation_energy_eV": 8.97, "bare_electron_affinity_eV": 1.1}, "film": {"formula": "LaOCl", "space_group": "P4/nmm", "lattice_lengths_A": [4.099, 4.099, 6.889], "face": "(001)", "cells_in_the_ending": 1, "outer_planes_before_relaxing": "Cl, La at 1.3 Å, O₂ at 2.5 Å", "on_the_relaxed_bare_face": "each element's outermost atom lies at a depth of 0.0 Å for Cl, 1.4 Å for La and 2.5 Å for O", "note": "The lattice lengths are the unstrained crystal's, and the bare levels the strained film's.", "hse06_gap_eV": 5.6, "r2scan_rvv10_gap_without_spin_orbit_coupling_eV": 4.47, "spin_orbit_coupling_included": true, "bare_ionisation_energy_eV": 8.03, "bare_electron_affinity_eV": 2.42}, "fit": "5 cells of LaOCl(001) on 3 of YPO₄(110), with [110] along [001], in 87.6 Å² and 234 atoms; the film is strained by +3.9% and +0.4% in the plane and −2.2% along its normal", "values": {"valence_offset_eV": 0.95, "conduction_offset_eV": -1.32, "work_of_separation_J_per_m2": 0.51, "shortest_distance_across_A": 2.72, "interface_dipole_eV": 0.0, "alignment": "straddling (type I), with the lower conduction edge in LaOCl and the higher valence edge in LaOCl"}, "standard_errors": {}, "definitions": {"valence_offset_eV": "The film's valence edge less the substrate's.", "conduction_offset_eV": "The film's conduction edge less the substrate's.", "work_of_separation_J_per_m2": "The energy to part the interface into two relaxed slabs, with the film still strained.", "shortest_distance_across_A": "The shortest distance between an atom of the substrate and one of the film.", "interface_dipole_eV": "How far joining raises the film's levels against the substrate's, from where a common vacuum level puts them."}, "search": ["the learned potential PET-MAD, with D3's dispersion, relaxed 32 placings, and has a work of separation of 0.59 J/m² for this one", "YPO₄ ends, before relaxing and in one cell of its face, in O₂, YP at 0.9 Å, O₂ at 1.7 Å, O₂ at 2.4 Å", "LaOCl ends, before relaxing and in one cell of its face, in Cl, La at 1.3 Å, O₂ at 2.5 Å"], "other_endings": [], "bonding": "shortest distance across 2.72 Å (Cl–O, the film's atom first); contacts within 1.17 times their covalent radii and 0.7 Å of both atoms' shortest: La–O 4.6 per nm² at 2.73–2.77 Å, Cl–Y 4.6 per nm² at 2.77–2.94 Å", "structure": {"cell_A": [[3.175, 5.117, 0.0], [-13.954, 5.117, 0.0], [0.0, 0.0, 53.76]], "symbols": "O O Y P O O O O Y P O O O O Y P O O O O Y P O O O O Y P O O O O Y P O O O O Y P O O O O Y P O O O O Y P O O O O Y P O O O O Y P O O O O Y P O O O O Y P O O O O Y P O O O O Y P O O O O Y P O O O O Y P O O O O Y P O O O O Y P O O O O Y P O O O O Y P O O O O Y P O O O O Y P O O O O Y P O O Cl La O O La Cl Cl La O O La Cl Cl La O O La Cl Cl La O O La Cl Cl La O O La Cl Cl La O O La Cl Cl La O O La Cl Cl La O O La Cl Cl La O O La Cl Cl La O O La Cl Cl La O O La Cl Cl La O O La Cl Cl La O O La Cl Cl La O O La Cl Cl La O O La Cl", "substrate_atoms": 144, "positions_from_the_learned_potential_A": [[-3.74, 6.37, 7.41], [-9.56, 8.97, 7.4], [-5.39, 5.11, 8.4], [-9.51, 7.67, 8.2], [-5.08, 7.4, 9.09], [-8.24, 7.95, 9.1], [-7.0, 5.46, 9.91], [-9.49, 4.77, 9.92], [-6.66, 7.68, 10.73], [-8.25, 5.12, 10.76], [-8.45, 6.38, 11.61], [-8.04, 3.85, 11.6], [-7.71, 8.97, 12.33], [-5.6, 6.38, 12.33], [-9.51, 7.67, 13.18], [-5.39, 5.12, 13.18], [-12.33, 4.75, 14.03], [-4.16, 5.48, 14.03], [-5.43, 8.04, 14.76], [-7.88, 7.31, 14.76], [-8.24, 5.12, 15.61], [-6.66, 7.67, 15.61], [-10.05, 3.82, 16.46], [-6.44, 6.41, 16.46], [-3.58, 6.41, 17.18], [-9.73, 8.94, 17.18], [-5.39, 5.12, 18.03], [-9.51, 7.67, 18.03], [-5.03, 7.31, 18.88], [-8.28, 8.04, 18.88], [-7.02, 5.48, 19.61], [-9.47, 4.75, 19.61], [-6.66, 7.67, 20.46], [-8.24, 5.12, 20.46], [-8.47, 6.39, 21.29], [-8.03, 3.87, 21.35], [-7.79, 8.99, 21.98], [-5.61, 6.38, 22.2], [-9.59, 7.68, 22.84], [-5.39, 5.12, 23.05], [-12.4, 4.77, 23.71], [-4.16, 5.51, 23.92], [-5.53, 7.95, 24.78], [-7.94, 7.19, 24.26], [-8.47, 5.13, 25.25], [-7.0, 7.79, 25.33], [-10.55, 4.08, 25.74], [-7.18, 6.74, 26.45], [-9.45, 6.37, 7.41], [-1.32, 3.86, 7.4], [-11.1, 5.11, 8.4], [-1.27, 2.56, 8.2], [-10.79, 7.4, 9.09], [0.0, 2.84, 9.1], [-12.71, 5.46, 9.91], [1.93, 4.77, 9.92], [1.59, 2.56, 10.73], [-0.0, 0.0, 10.76], [-0.21, 1.26, 11.61], [-10.57, 8.97, 11.6], [0.53, 3.85, 12.33], [-11.31, 6.38, 12.33], [-1.27, 2.56, 13.18], [-11.1, 5.12, 13.18], [-0.91, 4.75, 14.03], [-9.87, 5.48, 14.03], [-11.14, 8.04, 14.76], [0.36, 2.19, 14.76], [-0.0, 0.0, 15.61], [1.59, 2.56, 15.61], [1.37, 3.82, 16.46], [-12.15, 6.41, 16.46], [-9.29, 6.41, 17.18], [-1.49, 3.82, 17.18], [-11.1, 5.12, 18.03], [-1.27, 2.56, 18.03], [-10.74, 7.31, 18.88], [-0.04, 2.92, 18.88], [-12.73, 5.48, 19.61], [1.95, 4.75, 19.61], [1.59, 2.56, 20.46], [-0.0, 0.0, 20.46], [-0.2, 1.26, 21.31], [-10.57, 8.97, 21.31], [0.62, 3.83, 22.03], [-11.4, 6.41, 22.03], [-1.19, 2.55, 22.84], [-11.18, 5.12, 22.84], [-0.88, 4.75, 23.62], [-9.9, 5.49, 23.62], [-11.13, 8.03, 24.61], [0.35, 2.21, 24.61], [-13.95, 5.12, 25.37], [1.59, 2.56, 25.49], [1.39, 3.83, 26.34], [-12.16, 6.4, 26.33], [-1.21, 1.25, 7.41], [-7.03, 3.86, 7.4], [0.32, 5.11, 8.4], [-3.8, 7.67, 8.2], [-2.54, 2.28, 9.09], [-5.71, 2.84, 9.1], [-1.29, 5.46, 9.91], [-3.78, 4.77, 9.92], [-4.12, 2.56, 10.73], [-2.54, 5.12, 10.76], [-2.74, 6.38, 11.61], [-2.33, 3.85, 11.6], [-5.18, 3.85, 12.33], [-3.07, 1.26, 12.33], [-3.8, 7.67, 13.18], [0.32, 5.12, 13.18], [-6.62, 4.75, 14.03], [1.55, 5.48, 14.03], [-2.89, 2.92, 14.76], [-5.35, 2.19, 14.76], [-2.53, 5.12, 15.61], [-4.12, 2.56, 15.61], [-4.34, 3.82, 16.46], [-0.73, 6.41, 16.46], [-1.05, 1.3, 17.18], [-7.2, 3.82, 17.18], [0.32, 5.12, 18.03], [-6.98, 2.56, 18.03], [-2.49, 2.19, 18.88], [-5.75, 2.92, 18.88], [-1.31, 5.48, 19.61], [-3.76, 4.75, 19.61], [-4.12, 2.56, 20.46], [-2.53, 5.12, 20.46], [-2.75, 6.37, 21.35], [-2.31, 3.84, 21.29], [-5.17, 3.85, 22.2], [-2.99, 1.24, 21.98], [-3.8, 7.67, 23.02], [0.4, 5.11, 22.84], [-6.62, 4.72, 23.92], [1.62, 5.46, 23.72], [-2.84, 3.03, 24.26], [-5.26, 2.28, 24.78], [-2.31, 5.1, 25.25], [-3.79, 2.44, 25.34], [-3.6, 3.49, 26.45], [-0.24, 6.15, 25.74], [-3.81, 7.67, 46.36], [-1.34, 6.14, 44.98], [-3.36, 5.63, 43.81], [-4.95, 3.07, 43.81], [-3.81, 7.68, 42.65], [-1.34, 6.14, 41.31], [-3.81, 7.67, 39.53], [-1.34, 6.14, 38.22], [-3.37, 5.63, 37.06], [-4.96, 3.07, 37.05], [-3.81, 7.68, 35.88], [-1.34, 6.14, 34.57], [-3.81, 7.67, 32.8], [-1.34, 6.01, 31.48], [-3.39, 5.56, 30.44], [-4.96, 2.97, 30.4], [-6.98, 2.56, 29.33], [-1.92, 5.92, 27.86], [-11.93, 5.63, 46.36], [-9.46, 4.09, 44.98], [-8.31, 8.7, 43.81], [-9.9, 6.14, 43.81], [-11.93, 5.63, 42.65], [-9.46, 4.09, 41.31], [-11.93, 5.63, 39.53], [-9.46, 4.09, 38.22], [-8.32, 8.7, 37.06], [-9.9, 6.14, 37.05], [-11.93, 5.63, 35.88], [-9.46, 4.09, 34.57], [-11.93, 5.63, 32.8], [-9.45, 4.23, 31.48], [-8.24, 8.82, 30.23], [-9.86, 6.25, 30.19], [-11.86, 5.68, 28.96], [-8.88, 4.32, 27.87], [-7.87, 6.65, 46.36], [-5.4, 5.12, 44.98], [-7.42, 4.6, 43.81], [-5.84, 7.16, 43.81], [-7.87, 6.65, 42.65], [-5.4, 5.12, 41.31], [-7.87, 6.65, 39.53], [-5.4, 5.12, 38.22], [-7.43, 4.6, 37.06], [-5.84, 7.16, 37.05], [-7.87, 6.65, 35.88], [-5.4, 5.12, 34.57], [-7.87, 6.65, 32.8], [-5.39, 5.12, 31.54], [-7.4, 4.66, 30.45], [-5.83, 7.26, 30.4], [-7.72, 6.74, 29.11], [-5.41, 5.1, 28.06], [-2.93, 3.58, 46.36], [-0.45, 2.05, 44.98], [-2.48, 1.53, 43.81], [-0.89, 4.09, 43.81], [-2.92, 3.58, 42.65], [-0.45, 2.05, 41.31], [-2.93, 3.58, 39.53], [-0.45, 2.05, 38.22], [-2.48, 1.53, 37.06], [-0.9, 4.09, 37.05], [-2.93, 3.58, 35.88], [-0.45, 2.05, 34.57], [-2.93, 3.58, 32.8], [-0.48, 1.98, 31.33], [-2.55, 1.41, 30.22], [-0.93, 3.97, 30.18], [-3.07, 3.5, 29.11], [-0.85, 1.78, 27.58], [1.13, 4.6, 46.36], [-10.34, 8.19, 44.98], [1.58, 2.56, 43.81], [3.17, 5.12, 43.81], [1.14, 4.61, 42.65], [-10.35, 8.19, 41.31], [1.14, 4.6, 39.53], [-10.35, 8.19, 38.22], [1.58, 2.56, 37.06], [3.17, 5.12, 37.05], [1.14, 4.61, 35.88], [-10.35, 8.19, 34.57], [1.14, 4.6, 32.8], [-10.31, 8.26, 31.34], [1.58, 2.56, 30.12], [3.17, 5.11, 30.15], [1.07, 4.55, 28.95], [-9.93, 8.45, 27.59]], "relaxed_positions_A": [[-3.74, 6.37, 7.41], [-9.56, 8.97, 7.4], [-5.39, 5.11, 8.4], [-9.51, 7.67, 8.2], [-5.08, 7.4, 9.09], [-8.24, 7.95, 9.1], [-7.0, 5.46, 9.91], [-9.49, 4.77, 9.92], [-6.66, 7.68, 10.73], [-8.25, 5.12, 10.76], [-8.45, 6.38, 11.61], [-8.04, 3.85, 11.6], [-7.71, 8.97, 12.33], [-5.6, 6.38, 12.33], [-9.51, 7.67, 13.18], [-5.39, 5.12, 13.18], [-12.33, 4.75, 14.03], [-4.16, 5.48, 14.03], [-5.43, 8.04, 14.76], [-7.88, 7.31, 14.76], [-8.24, 5.12, 15.61], [-6.66, 7.67, 15.61], [-10.05, 3.82, 16.46], [-6.44, 6.41, 16.46], [-3.58, 6.41, 17.18], [-9.73, 8.94, 17.18], [-5.39, 5.12, 18.03], [-9.51, 7.67, 18.03], [-5.03, 7.31, 18.88], [-8.28, 8.04, 18.88], [-7.02, 5.48, 19.61], [-9.47, 4.75, 19.61], [-6.66, 7.67, 20.46], [-8.24, 5.12, 20.46], [-8.47, 6.4, 21.28], [-8.03, 3.86, 21.34], [-7.79, 8.99, 21.97], [-5.61, 6.38, 22.18], [-9.59, 7.69, 22.85], [-5.39, 5.12, 23.04], [-12.4, 4.77, 23.71], [-4.16, 5.51, 23.9], [-5.5, 7.94, 24.77], [-7.93, 7.19, 24.24], [-8.47, 5.13, 25.25], [-6.98, 7.79, 25.32], [-10.53, 4.09, 25.7], [-7.19, 6.75, 26.45], [-9.45, 6.37, 7.41], [-1.32, 3.86, 7.4], [-11.1, 5.11, 8.4], [-1.27, 2.56, 8.2], [-10.79, 7.4, 9.09], [0.0, 2.84, 9.1], [-12.71, 5.46, 9.91], [1.93, 4.77, 9.92], [1.59, 2.56, 10.73], [-0.0, 0.0, 10.76], [-0.21, 1.26, 11.61], [-10.57, 8.97, 11.6], [0.53, 3.85, 12.33], [-11.31, 6.38, 12.33], [-1.27, 2.56, 13.18], [-11.1, 5.12, 13.18], [-0.91, 4.75, 14.03], [-9.87, 5.48, 14.03], [-11.14, 8.04, 14.76], [0.36, 2.19, 14.76], [0.0, 0.0, 15.61], [1.59, 2.56, 15.61], [1.37, 3.82, 16.46], [-12.15, 6.41, 16.46], [-9.29, 6.41, 17.18], [-1.49, 3.82, 17.18], [-11.1, 5.12, 18.03], [-1.27, 2.56, 18.03], [-10.74, 7.31, 18.88], [-0.04, 2.92, 18.88], [-12.73, 5.48, 19.61], [1.95, 4.75, 19.61], [1.59, 2.56, 20.46], [0.0, 0.0, 20.46], [-0.21, 1.26, 21.3], [-10.57, 8.97, 21.3], [0.62, 3.82, 22.02], [-11.4, 6.41, 22.02], [-1.19, 2.55, 22.85], [-11.18, 5.12, 22.84], [-0.89, 4.74, 23.6], [-9.89, 5.49, 23.6], [-11.13, 8.02, 24.6], [0.35, 2.21, 24.6], [-13.95, 5.12, 25.38], [1.59, 2.56, 25.49], [1.39, 3.84, 26.33], [-12.17, 6.4, 26.33], [-1.21, 1.25, 7.41], [-7.03, 3.86, 7.4], [0.32, 5.11, 8.4], [-3.8, 7.67, 8.2], [-2.54, 2.28, 9.09], [-5.71, 2.84, 9.1], [-1.29, 5.46, 9.91], [-3.78, 4.77, 9.92], [-4.12, 2.56, 10.73], [-2.54, 5.12, 10.76], [-2.74, 6.38, 11.61], [-2.33, 3.85, 11.6], [-5.18, 3.85, 12.33], [-3.07, 1.26, 12.33], [-3.8, 7.67, 13.18], [0.32, 5.12, 13.18], [-6.62, 4.75, 14.03], [1.55, 5.48, 14.03], [-2.89, 2.92, 14.76], [-5.35, 2.19, 14.76], [-2.53, 5.12, 15.61], [-4.12, 2.56, 15.61], [-4.34, 3.82, 16.46], [-0.73, 6.41, 16.46], [-1.05, 1.3, 17.18], [-7.2, 3.82, 17.18], [0.32, 5.12, 18.03], [-6.98, 2.56, 18.03], [-2.49, 2.19, 18.88], [-5.75, 2.92, 18.88], [-1.31, 5.48, 19.61], [-3.76, 4.75, 19.61], [-4.12, 2.56, 20.46], [-2.53, 5.12, 20.46], [-2.75, 6.37, 21.34], [-2.31, 3.84, 21.28], [-5.17, 3.85, 22.18], [-2.99, 1.24, 21.97], [-3.8, 7.67, 23.03], [0.4, 5.11, 22.84], [-6.62, 4.72, 23.9], [1.62, 5.46, 23.71], [-2.85, 3.04, 24.24], [-5.27, 2.29, 24.77], [-2.31, 5.1, 25.25], [-3.8, 2.44, 25.32], [-3.6, 3.49, 26.45], [-0.25, 6.15, 25.7], [-3.81, 7.67, 46.35], [-1.33, 6.14, 44.96], [-3.36, 5.63, 43.79], [-4.95, 3.07, 43.79], [-3.8, 7.68, 42.63], [-1.33, 6.14, 41.3], [-3.81, 7.67, 39.52], [-1.33, 6.14, 38.21], [-3.36, 5.63, 37.04], [-4.95, 3.07, 37.04], [-3.81, 7.68, 35.87], [-1.33, 6.14, 34.56], [-3.81, 7.67, 32.78], [-1.33, 6.03, 31.51], [-3.39, 5.57, 30.45], [-4.96, 2.98, 30.4], [-6.98, 2.56, 29.33], [-1.91, 5.93, 27.86], [-11.93, 5.63, 46.35], [-9.45, 4.09, 44.96], [-8.3, 8.7, 43.79], [-9.89, 6.14, 43.79], [-11.93, 5.63, 42.63], [-9.45, 4.09, 41.3], [-11.93, 5.63, 39.52], [-9.45, 4.1, 38.21], [-8.31, 8.7, 37.04], [-9.9, 6.14, 37.04], [-11.93, 5.63, 35.87], [-9.45, 4.09, 34.56], [-11.93, 5.63, 32.78], [-9.45, 4.21, 31.51], [-8.24, 8.8, 30.23], [-9.87, 6.24, 30.19], [-11.87, 5.67, 28.98], [-8.88, 4.31, 27.86], [-7.87, 6.65, 46.35], [-5.39, 5.12, 44.96], [-7.42, 4.6, 43.79], [-5.83, 7.16, 43.79], [-7.87, 6.65, 42.63], [-5.39, 5.12, 41.3], [-7.87, 6.65, 39.52], [-5.39, 5.12, 38.21], [-7.42, 4.61, 37.04], [-5.84, 7.16, 37.04], [-7.87, 6.65, 35.87], [-5.39, 5.12, 34.56], [-7.87, 6.65, 32.78], [-5.39, 5.12, 31.57], [-7.4, 4.66, 30.45], [-5.83, 7.25, 30.4], [-7.72, 6.72, 29.12], [-5.4, 5.11, 28.06], [-2.92, 3.58, 46.35], [-0.45, 2.05, 44.96], [-2.47, 1.53, 43.79], [-0.89, 4.09, 43.79], [-2.92, 3.58, 42.63], [-0.45, 2.05, 41.3], [-2.92, 3.58, 39.52], [-0.45, 2.05, 38.21], [-2.48, 1.54, 37.04], [-0.89, 4.09, 37.04], [-2.92, 3.58, 35.87], [-0.45, 2.05, 34.56], [-2.92, 3.58, 32.78], [-0.47, 1.99, 31.36], [-2.54, 1.43, 30.23], [-0.92, 3.99, 30.19], [-3.07, 3.52, 29.12], [-0.88, 1.78, 27.55], [1.14, 4.6, 46.35], [-10.34, 8.19, 44.96], [1.59, 2.56, 43.79], [3.18, 5.12, 43.79], [1.14, 4.61, 42.63], [-10.34, 8.19, 41.3], [1.14, 4.6, 39.52], [-10.34, 8.19, 38.21], [1.58, 2.56, 37.04], [3.17, 5.12, 37.04], [1.14, 4.61, 35.87], [-10.34, 8.19, 34.56], [1.14, 4.6, 32.78], [-10.31, 8.24, 31.36], [1.58, 2.56, 30.13], [3.17, 5.12, 30.17], [1.08, 4.56, 28.98], [-9.9, 8.46, 27.55]], "largest_force_eV_per_A": 0.013}, "run_times": ["structure search with the learned potential PET-MAD and D3 (234 atoms): 547 s on 16 vCPUs (Intel Xeon).", "r²SCAN+rVV10 potentials and edges of a bulk crystal in our DFT code, 2 runs (6 to 12 atoms): 6 to 15 s each on 16 vCPUs (AMD EPYC, Intel Xeon).", "HSE06 band edges of a bulk crystal in our DFT code, 2 runs (6 to 12 atoms): 8 to 9 s each on 16 vCPUs (AMD EPYC).", "r²SCAN+rVV10 relaxation of a slab in our DFT code, 3 runs (90 to 234 atoms): 172 to 1,032 s each on 16 vCPUs (Intel Xeon).", "r²SCAN+rVV10 single point of a slab in our DFT code, 3 runs (90 to 234 atoms): 98 to 511 s each on 16 vCPUs (Intel Xeon)."]}